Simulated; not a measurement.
{"series": "Pairs of Al on a site of Si with a defect on a site of C in 4H-SiC, at the charge +1", "what_changes": "the partner", "about": "These values are gathered from the members' own records, and the series may have further members that aren't given here. A pair of members is compared in the methods that have both. The methods disagree on it if two put it in opposite orders, each by more than any stated margin, and it's otherwise too close to tell if one is within that margin. Signs are counted likewise. A percentage is null where the mean size is within the margin. Agreement between methods doesn't show that they're right.", "quantities": [{"quantity": "the relaxation volume with the Fermi level tied to the conduction band's edge, in Å³", "methods_and_checks": ["Plane-wave PAW DFT, from supercells' stresses, with each method on its own lattice. Against measurements, and as a share of their mean size, HSE06 missed the volumes of 12 dopants in Si, Ge, GaAs and diamond by 20% on average, the pressure shifts of 16 levels in Si, Ge, GaAs and InP by 19%, and the traceless dipoles of 6 defects in Si and diamond by 26%, with every clear sign right. Most of those levels' shifts are largely the band's own. No other host was checked, and so no oxide or nitride."], "members": [{"member": "Cl on a site of C", "HSE06": 14.1, "DD-r²SCAN": 14.2, "r²SCAN": 14.3}, {"member": "O on a site of C", "HSE06": 1.4, "DD-r²SCAN": 1.4, "r²SCAN": 1.5}, {"member": "Si on a site of C", "HSE06": 15.2, "DD-r²SCAN": 15.4, "r²SCAN": 15.7}, {"member": "a vacancy of C", "HSE06": 2.3, "DD-r²SCAN": 2.5, "r²SCAN": 2.6}], "agreement": {"margin": 0.7, "all methods": {"on_each_member's_sign": {"agree": 4, "disagree": 0}, "on_each_pair's_order": {"agree": 6, "disagree": 0}}, "DD-r²SCAN against HSE06": {"on_each_member's_sign": {"agree": 4, "disagree": 0}, "on_each_pair's_order": {"agree": 6, "disagree": 0}, "mean_difference": 0.125, "mean_absolute_difference_as_percent_of_the_mean_size": 1.5, "mean_absolute_difference_in_changes_between_members_as_percent_of_their_mean_size": 1.3}, "r²SCAN against HSE06": {"on_each_member's_sign": {"agree": 4, "disagree": 0}, "on_each_pair's_order": {"agree": 6, "disagree": 0}, "mean_difference": 0.275, "mean_absolute_difference_as_percent_of_the_mean_size": 3.3, "mean_absolute_difference_in_changes_between_members_as_percent_of_their_mean_size": 2.4}}}]}